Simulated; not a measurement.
{"formula": "Ba5Cd2As4O2", "space_group": "C2/m", "property": "effective masses", "method": {"name": "r²SCAN+rVV10 without spin–orbit coupling or phonons, as the bare bands' conductivity masses, averaged over each edge's carriers at 300 K", "program": "The DFT code and BoltzTraP2 26.3.1"}, "notes": ["A carrier's mass is the harmonic mean over directions.", "The distance to the next band is the least at one k-point, among the states within 0.1 eV of the edge.", "Coordinates of k are in the reciprocal axes of the conventional cell."], "caution": "Some of these results are doubtful; see the notes after them.", "structure": {"cell": {"a": 16.83, "b": 4.657, "c": 11.72, "beta": 131.87}, "sites": [["Ba", "2a", 0, 0, 0], ["Ba", "4i", 0.0267, 0, 0.7036], ["Ba", "4i", 0.2827, 0, 0.6463], ["Cd", "4i", 0.2641, 0, 0.1261], ["As", "4i", 0.3583, 0, 0.002], ["As", "4i", 0.4041, 0, 0.4383], ["O", "4i", 0.132, 0, 0.3113]], "relaxed_in": "r²SCAN+rVV10", "starting_structure": "a guess, made by putting other elements into another crystal's structure, and relaxing or resizing it with learned potentials"}, "values": {"electron_mass_mₑ": 0.39, "electron_masses_by_direction_mₑ": {"along b": 0.17, "at 18° from a": 0.74, "at 18° from the normal to the ab plane": 3.1}, "electron_density_of_states_mass_mₑ": 0.74, "effective_density_of_conduction_states_at_300_K_per_cm3": 1.6e+19, "conduction_bottom_at": "zone-boundary point k = (1, 0, 0)", "distance_to_the_next_conduction_band_eV": 0.62, "hole_mass_mₑ": 0.48, "hole_masses_by_direction_mₑ": {"along b": 0.21, "at 18° from the normal to the bc plane": 0.98, "at 18° from c": 1.9}, "hole_density_of_states_mass_mₑ": 0.65, "effective_density_of_valence_states_at_300_K_per_cm3": 1.3e+19, "valence_top_at": "zone-boundary point k = (1, 0, −0.5)", "distance_to_the_next_valence_band_eV": 0.54}, "ground_state": {"method": "r²SCAN+rVV10", "program": "dft", "energy_above_hull_meV_per_atom": 0, "magnetic_order": "none"}, "notes_on_the_results": {"notes": ["The gap of these bands, 0.45 eV, is well under HSE06's with spin–orbit coupling, 0.76, so a light band's mass is probably too light.", "The remaining notes are on the crystal's structure and ground state.", "In r²SCAN+rVV10, a gap as narrow as this crystal's is often half the real one, or less."], "on_the_method": {"known_error": "These bands' gap is far from HSE06's, which our tests don't cover, and a light band's mass can then be off by a factor of two or more."}}, "run_times": {"this_property": ["r²SCAN+rVV10 single point with band energies, 6 runs (13 atoms, 81 k-points): from 9 s (bands at 50 k-points) to 24 s (bands at 320 k-points) on 16 vCPUs (AMD EPYC), summing to 1.7 min.", "BoltzTraP2, band interpolation and Boltzmann transport (13 atoms, 3 bands, 662 irreducible k-points): 17 s on 4 vCPUs (Intel Xeon).", "Together these used 28 vCPU-minutes."]}}